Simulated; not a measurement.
{"series": "Adsorption of PH3 on bare oxides", "what_changes": "the oxide", "about": "These values are gathered from the members' own records, and the series may have further members that aren't given here. A pair of members is compared in the methods that have both. The methods disagree on it if two put it in opposite orders, each by more than any stated margin, and it's otherwise too close to tell if one is within that margin. Signs are counted likewise. A percentage is null where the mean size is within the margin. Agreement between methods doesn't show that they're right.", "quantities": [{"quantity": "adsorption energy, in eV", "methods_and_checks": ["Plane-wave PAW DFT, with one adsorbate in a periodic slab's cell. A learned potential proposed the poses, r²SCAN+rVV10 relaxed the best, and the other functionals took its lowest structure, which they relaxed again on metals and left as it was elsewhere, so another form may be lower in them. Each value is for the lowest structure found in which the adsorbate stays whole, counted from the clean slab and the free adsorbate, and is negative for binding. A member that reacted in every start, or in effect in its lowest structure, is missing. Reactions weren't searched for and no barrier was calculated, so a member with no remark on a lower product may be only metastable too. Members can also differ in their cell, as each one's coverage shows, and unlike surfaces in their slab's thickness and in how fully they're ended."], "members": [{"member": "bare MgO(100)", "note": "0.7 per nm²; P bonded to the surface's Mg at 2.87 Å; its class is unchecked against measurements", "r²SCAN+rVV10": -0.34, "rev-vdW-DF2": -0.27, "RPBE-D3": -0.37, "HSE06-D3": -0.48, "ωB97M-V": -0.34}, {"member": "bare α-Al₂O₃(0001)", "note": "0.7 per nm²; P bonded to the surface's Al at 2.47 Å; its class is unchecked against measurements", "r²SCAN+rVV10": -0.96, "rev-vdW-DF2": -0.87, "RPBE-D3": -0.86, "HSE06-D3": -1.07, "ωB97M-V": -0.89}, {"member": "bare α-quartz SiO₂(0001), closed by siloxane bridges", "note": "0.7 per nm²; no bond to the surface; its class is unchecked against measurements", "r²SCAN+rVV10": -0.16, "rev-vdW-DF2": -0.16, "RPBE-D3": -0.19, "HSE06-D3": -0.23, "ωB97M-V": -0.18}, {"member": "bare NiO(100)", "note": "0.7 per nm²; P bonded to the surface's Ni at 2.30 Å; its class is unchecked against measurements", "r²SCAN+rVV10": -0.82, "rev-vdW-DF2": -0.88, "RPBE-D3": -0.83, "HSE06-D3": -0.73}, {"member": "bare Cu₂O(111)", "note": "0.8 per nm²; P bonded to the surface's Cu at 2.13 Å; counted from a metastable form of the clean slab; its class is unchecked against measurements; its own record has a doubt", "r²SCAN+rVV10": -1.63, "rev-vdW-DF2": -1.49, "RPBE-D3": -1.58, "HSE06-D3": -1.74, "ωB97M-V": -1.64}, {"member": "bare wurtzite ZnO(10-10)", "note": "0.7 per nm²; P bonded to the surface's Zn at 2.38 Å; its class is unchecked against measurements", "r²SCAN+rVV10": -1.05, "rev-vdW-DF2": -0.94, "RPBE-D3": -0.99, "HSE06-D3": -1.05, "ωB97M-V": -0.96}, {"member": "bare β-Ga₂O₃(010)", "note": "0.7 per nm²; P bonded to the surface's Ga at 2.42 Å; counted from a metastable form of the clean slab; its class is unchecked against measurements", "r²SCAN+rVV10": -1.25, "rev-vdW-DF2": -1.09, "RPBE-D3": -1.03, "HSE06-D3": -1.28, "ωB97M-V": -1.17}, {"member": "bare bixbyite Y₂O₃(111)", "note": "0.5 per nm²; P bonded to the surface's Y at 3.08 Å; its class is unchecked against measurements", "r²SCAN+rVV10": -0.65, "rev-vdW-DF2": -0.57, "RPBE-D3": -0.57, "HSE06-D3": -0.74, "ωB97M-V": -0.64}, {"member": "bare monoclinic ZrO₂(-111)", "note": "0.8 per nm²; P bonded to the surface's Zr at 2.88 Å; its class is unchecked against measurements", "r²SCAN+rVV10": -0.7, "rev-vdW-DF2": -0.63, "RPBE-D3": -0.59, "HSE06-D3": -0.82, "ωB97M-V": -0.71}, {"member": "bare hexagonal La₂O₃(0001)", "note": "0.8 per nm²; P bonded to the surface's La at 3.25 Å; its class is unchecked against measurements", "r²SCAN+rVV10": -0.39, "rev-vdW-DF2": -0.34, "RPBE-D3": -0.33, "HSE06-D3": -0.52, "ωB97M-V": -0.4}, {"member": "bare monoclinic HfO₂(-111)", "note": "0.8 per nm²; P bonded to the surface's Hf at 2.83 Å; its class is unchecked against measurements", "r²SCAN+rVV10": -0.77, "rev-vdW-DF2": -0.68, "RPBE-D3": -0.65, "HSE06-D3": -0.86, "ωB97M-V": -0.76}, {"member": "bare monoclinic WO₃(001)", "note": "0.9 per nm²; P bonded to the surface's W at 2.83 Å; its class is unchecked against measurements", "r²SCAN+rVV10": -0.9, "rev-vdW-DF2": -0.78, "RPBE-D3": -0.65, "HSE06-D3": -0.88, "ωB97M-V": -0.83}], "agreement": {"margin": 0.05, "all methods": {"on_each_member's_sign": {"agree": 12, "disagree": 0}, "on_each_pair's_order": {"agree": 55, "disagree": 3, "too_close_to_tell": 8}}, "rev-vdW-DF2 against r²SCAN+rVV10": {"on_each_member's_sign": {"agree": 12, "disagree": 0}, "on_each_pair's_order": {"agree": 60, "disagree": 1, "too_close_to_tell": 5}, "mean_difference": 0.0767, "mean_absolute_difference_as_percent_of_the_mean_size": 10.8, "mean_absolute_difference_in_changes_between_members_as_percent_of_their_mean_size": 14.2}, "RPBE-D3 against r²SCAN+rVV10": {"on_each_member's_sign": {"agree": 12, "disagree": 0}, "on_each_pair's_order": {"agree": 59, "disagree": 1, "too_close_to_tell": 6}, "mean_difference": 0.0817, "mean_absolute_difference_as_percent_of_the_mean_size": 11.6, "mean_absolute_difference_in_changes_between_members_as_percent_of_their_mean_size": 21.4}, "HSE06-D3 against r²SCAN+rVV10": {"on_each_member's_sign": {"agree": 12, "disagree": 0}, "on_each_pair's_order": {"agree": 58, "disagree": 1, "too_close_to_tell": 7}, "mean_difference": -0.065, "mean_absolute_difference_as_percent_of_the_mean_size": 10.4, "mean_absolute_difference_in_changes_between_members_as_percent_of_their_mean_size": 16.8}, "ωB97M-V against r²SCAN+rVV10": {"on_each_member's_sign": {"agree": 11, "disagree": 0}, "on_each_pair's_order": {"agree": 52, "disagree": 0, "too_close_to_tell": 3}, "mean_difference": 0.0255, "mean_absolute_difference_as_percent_of_the_mean_size": 4.3, "mean_absolute_difference_in_changes_between_members_as_percent_of_their_mean_size": 9.6}}}]}